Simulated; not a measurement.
{"series": "Selective deposition: InMe₃ [trimethylindium] on a layer of each inhibitor on bare Mo(110)", "what_changes": "the inhibitor", "about": "These values are gathered from the members' own records, and the series may have further members that aren't given here. A pair of members is compared in the methods that have both. The methods disagree on it if two put it in opposite orders, each by more than any stated margin, and it's otherwise too close to tell if one is within that margin. Signs are counted likewise. A percentage is null where the mean size is within the margin. Agreement between methods doesn't show that they're right.", "quantities": [{"quantity": "the whole precursor's adsorption energy on the full layer, in eV", "methods_and_checks": ["Plane-wave PAW DFT on slabs in the DFT code. Learned potentials proposed the structures, r²SCAN+rVV10 converged them, and any other method is a single point on those. Energies have no zero-point terms. Each member has the fastest of its searched reactions, by transition-state theory at 250 °C and 10 Pa, so the sort can change along the series. A product can fall back until its by-product leaves, or until a further step uses it up, which is assumed to take a second. An H atom that splits off an arriving molecule on a metal is assumed not to return. The layer is one packing in a small periodic cell, on an ideal slab, and a missing molecule repeats in every cell. A real layer has a range of gaps, and boundaries and dirt, and can spread aside to make room. A co-reactant can also change it, as by hydrolysing a silane's remaining ligands. So these numbers don't say whether a real film grows. No barrier in a layer has been checked against a measurement. Forty cases on layers were searched again, from another seed and with twice the effort. In r²SCAN+rVV10, 76 bound states moved by 0.06 eV on average (5% of the binding), and three were lower by 0.2 to 0.9 eV. 126 reactions' tops moved by 0.15 eV (13% of their mean distance from the gas's level): 12 were lower by 0.2 to 1.3 eV, and 14 higher by 0.2 to 1.0. So the fastest rate at 250 °C moved over a hundredfold on 17 of 75 faces. Both searches share their potentials and their rules for sites, and can miss the same path. These are calculated steps on ideal slabs, and no forecast of whether or where a film grows, even where the methods agree. A rule that we built on such steps called 22 of 50 published cases of selective deposition rightly (44%), where always saying “no selectivity” gets 25."], "members": [{"member": "BuSH [butanethiol]", "r²SCAN+rVV10": -0.46, "rev-vdW-DF2": -0.37, "optB88-vdW": -0.55}, {"member": "SiMe₃(NMe₂) [(dimethylamino)trimethylsilane]", "r²SCAN+rVV10": -0.51, "rev-vdW-DF2": -0.36, "optB88-vdW": -0.54}, {"member": "aniline", "r²SCAN+rVV10": -0.81, "rev-vdW-DF2": -0.66, "optB88-vdW": -0.83}], "agreement": {"margin": 0.1, "all methods": {"on_each_member's_sign": {"agree": 3, "disagree": 0}, "on_each_pair's_order": {"agree": 2, "disagree": 0, "too_close_to_tell": 1}}, "rev-vdW-DF2 against r²SCAN+rVV10": {"on_each_member's_sign": {"agree": 3, "disagree": 0}, "on_each_pair's_order": {"agree": 2, "disagree": 0, "too_close_to_tell": 1}, "mean_difference": 0.13, "mean_absolute_difference_as_percent_of_the_mean_size": 21.9, "mean_absolute_difference_in_changes_between_members_as_percent_of_their_mean_size": 17.1}, "optB88-vdW against r²SCAN+rVV10": {"on_each_member's_sign": {"agree": 3, "disagree": 0}, "on_each_pair's_order": {"agree": 2, "disagree": 0, "too_close_to_tell": 1}, "mean_difference": -0.0467, "mean_absolute_difference_as_percent_of_the_mean_size": 7.9, "mean_absolute_difference_in_changes_between_members_as_percent_of_their_mean_size": 20.0}}}, {"quantity": "the energy of the fastest reaction's top on the full layer, from the reactants, in eV", "methods_and_checks": ["Plane-wave PAW DFT on slabs in the DFT code. Learned potentials proposed the structures, r²SCAN+rVV10 converged them, and any other method is a single point on those. Energies have no zero-point terms. Each member has the fastest of its searched reactions, by transition-state theory at 250 °C and 10 Pa, so the sort can change along the series. A product can fall back until its by-product leaves, or until a further step uses it up, which is assumed to take a second. An H atom that splits off an arriving molecule on a metal is assumed not to return. The layer is one packing in a small periodic cell, on an ideal slab, and a missing molecule repeats in every cell. A real layer has a range of gaps, and boundaries and dirt, and can spread aside to make room. A co-reactant can also change it, as by hydrolysing a silane's remaining ligands. So these numbers don't say whether a real film grows. No barrier in a layer has been checked against a measurement. Forty cases on layers were searched again, from another seed and with twice the effort. In r²SCAN+rVV10, 76 bound states moved by 0.06 eV on average (5% of the binding), and three were lower by 0.2 to 0.9 eV. 126 reactions' tops moved by 0.15 eV (13% of their mean distance from the gas's level): 12 were lower by 0.2 to 1.3 eV, and 14 higher by 0.2 to 1.0. So the fastest rate at 250 °C moved over a hundredfold on 17 of 75 faces. Both searches share their potentials and their rules for sites, and can miss the same path. These are calculated steps on ideal slabs, and no forecast of whether or where a film grows, even where the methods agree. A rule that we built on such steps called 22 of 50 published cases of selective deposition rightly (44%), where always saying “no selectivity” gets 25."], "members": [{"member": "BuSH [butanethiol]", "note": "[C₄H₉S]* + InMe₃ → Me* + [C₄H₉S]InMe₂, where the inhibitor's group is in square brackets. Its top is a constrained structure, and no saddle. Somewhere on its path other bonds changed too, or an inhibitor was pushed up.", "r²SCAN+rVV10": 2.49, "rev-vdW-DF2": 2.72, "optB88-vdW": 2.68}, {"member": "SiMe₃(NMe₂) [(dimethylamino)trimethylsilane]", "note": "InMe₃ → InMe₂* + Me*, where the product has changes beyond this equation (1 more CH₃ parted from the In). Its top is a constrained structure, and no saddle. Somewhere on its path inhibitors have moved across the face, with no barrier calculated for that. Somewhere on its path other bonds changed too, or an inhibitor was pushed up.", "r²SCAN+rVV10": 0.12, "rev-vdW-DF2": 0.39, "optB88-vdW": 0.35}, {"member": "aniline", "note": "[C₆H₅N]H* + InMe₃ → [C₆H₅N]InMe₂* + CH₄, where the inhibitor's group is in square brackets.", "r²SCAN+rVV10": 0.61, "rev-vdW-DF2": 0.79, "optB88-vdW": 0.67}], "agreement": {"margin": 0.1, "all methods": {"on_each_member's_sign": {"agree": 3, "disagree": 0}, "on_each_pair's_order": {"agree": 3, "disagree": 0}}, "rev-vdW-DF2 against r²SCAN+rVV10": {"on_each_member's_sign": {"agree": 3, "disagree": 0}, "on_each_pair's_order": {"agree": 3, "disagree": 0}, "mean_difference": 0.227, "mean_absolute_difference_as_percent_of_the_mean_size": 21.1, "mean_absolute_difference_in_changes_between_members_as_percent_of_their_mean_size": 3.8}, "optB88-vdW against r²SCAN+rVV10": {"on_each_member's_sign": {"agree": 3, "disagree": 0}, "on_each_pair's_order": {"agree": 3, "disagree": 0}, "mean_difference": 0.16, "mean_absolute_difference_as_percent_of_the_mean_size": 14.9, "mean_absolute_difference_in_changes_between_members_as_percent_of_their_mean_size": 7.2}}}, {"quantity": "the whole precursor's adsorption energy on the layer with one molecule missing, in eV", "methods_and_checks": ["Plane-wave PAW DFT on slabs in the DFT code. Learned potentials proposed the structures, r²SCAN+rVV10 converged them, and any other method is a single point on those. Energies have no zero-point terms. Each member has the fastest of its searched reactions, by transition-state theory at 250 °C and 10 Pa, so the sort can change along the series. A product can fall back until its by-product leaves, or until a further step uses it up, which is assumed to take a second. An H atom that splits off an arriving molecule on a metal is assumed not to return. The layer is one packing in a small periodic cell, on an ideal slab, and a missing molecule repeats in every cell. A real layer has a range of gaps, and boundaries and dirt, and can spread aside to make room. A co-reactant can also change it, as by hydrolysing a silane's remaining ligands. So these numbers don't say whether a real film grows. No barrier in a layer has been checked against a measurement. Forty cases on layers were searched again, from another seed and with twice the effort. In r²SCAN+rVV10, 76 bound states moved by 0.06 eV on average (5% of the binding), and three were lower by 0.2 to 0.9 eV. 126 reactions' tops moved by 0.15 eV (13% of their mean distance from the gas's level): 12 were lower by 0.2 to 1.3 eV, and 14 higher by 0.2 to 1.0. So the fastest rate at 250 °C moved over a hundredfold on 17 of 75 faces. Both searches share their potentials and their rules for sites, and can miss the same path. These are calculated steps on ideal slabs, and no forecast of whether or where a film grows, even where the methods agree. A rule that we built on such steps called 22 of 50 published cases of selective deposition rightly (44%), where always saying “no selectivity” gets 25."], "members": [{"member": "BuSH [butanethiol]", "r²SCAN+rVV10": -0.4, "rev-vdW-DF2": -0.38, "optB88-vdW": -0.58}, {"member": "SiMe₃(NMe₂) [(dimethylamino)trimethylsilane]", "r²SCAN+rVV10": -0.73, "rev-vdW-DF2": -0.58, "optB88-vdW": -0.71}, {"member": "aniline", "r²SCAN+rVV10": -2.16, "rev-vdW-DF2": -1.87, "optB88-vdW": -1.95}], "agreement": {"margin": 0.1, "all methods": {"on_each_member's_sign": {"agree": 3, "disagree": 0}, "on_each_pair's_order": {"agree": 3, "disagree": 0}}, "rev-vdW-DF2 against r²SCAN+rVV10": {"on_each_member's_sign": {"agree": 3, "disagree": 0}, "on_each_pair's_order": {"agree": 3, "disagree": 0}, "mean_difference": 0.153, "mean_absolute_difference_as_percent_of_the_mean_size": 14.0, "mean_absolute_difference_in_changes_between_members_as_percent_of_their_mean_size": 15.3}, "optB88-vdW against r²SCAN+rVV10": {"on_each_member's_sign": {"agree": 3, "disagree": 0}, "on_each_pair's_order": {"agree": 3, "disagree": 0}, "mean_difference": 0.0167, "mean_absolute_difference_as_percent_of_the_mean_size": 12.5, "mean_absolute_difference_in_changes_between_members_as_percent_of_their_mean_size": 22.2}}}]}